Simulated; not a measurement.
{"formula": "Pt6B", "space_group": "Fddd", "property": "Bader charges", "method": {"name": "r²SCAN, with Bader's analysis of the density", "program": "our DFT code", "known_error": "In our tests on over 100 crystals, our DFT code's and VASP's mean charges of an element differed by 0.01 e in the median, and by about 0.3 e at most, in perchlorates, where our DFT code's match a calculation with all the electrons."}, "notes": ["A Bader charge is not an oxidation state: in a salt it's usually smaller, and in an alloy it also counts how the atoms share the space.", "Our own script averages the atoms' charges, and gives any maximum of the density on a bond between two like atoms of a non-metal or metalloid to those atoms.", "Electrons between the atoms, as in an electride, count as an atom's unless the density has a maximum there.", "The values leave out spin–orbit coupling."], "caution": "The crystal's structure or ground state is in some doubt; see the notes after the results.", "values": {"mean_charges_e": {"Pt": -0.11, "B": 0.64}, "mean_basin_volumes_Å3": {"Pt": 16.0, "B": 4.8}}, "structure": {"origin_choice": 2, "cell": {"a": 5.541, "b": 7.47, "c": 19.519}, "sites": [["Pt", "16f", 0.125, 0.3977, 0.125], ["Pt", "32h", 0.1267, 0.376, 0.9609], ["B", "8a", 0.125, 0.125, 0.125]], "relaxed_in": "r²SCAN", "starting_structure": "a guess, made by putting other elements into another crystal's structure, and relaxing or resizing it with learned potentials"}, "ground_state": {"method": "r²SCAN", "program": "our DFT code", "energy_above_hull_meV_per_atom": 28, "magnetic_order": "none"}, "notes_on_the_results": {"notes": ["The remaining notes are on the crystal's structure and ground state.", "The crystal's relaxation moved far from the starting structure.", "Another structure of this formula, one from our own calculations in space group Cc, lies 20 meV per atom below the crystal."]}, "run_times": {"this_property": ["Our DFT code, r²SCAN single point with Bader charges (14 atoms, 448 k-points): 20 s on 16 vCPUs (AMD EPYC)."]}}